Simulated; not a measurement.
{"reaction": "MoCp(CO)2(NO) + AlH3 → MoH(CO)2(NO) + AlH2Cp", "what": "Exchange of ligands in the gas: Cp on Mo changes places with H on the Al of AlH3.", "abbreviations": {"Cp": "cyclopentadienyl, C5H5"}, "about": "One reaction of two uncharged molecules in the gas. The first is a precursor for atomic layer or chemical vapour deposition, a fragment of one or the product of its earlier exchanges, and the other a co-reactant, etchant, by-product or radical that it may meet. Such reactions run where doses overlap, and are only analogues of those on a surface. The reaction was listed by rule, so the same pair may react faster in another way, and its molecules may never have been made. Each is taken as a monomer, though some, such as BH3 and many of Al's, dimerise. Formulas show which atoms are joined, and no multiple bonds.", "method": {"program": "PySCF 2.15.1, in Gaussian basis sets with density fitting. Elements beyond Kr have scalar-relativistic core potentials, and lighter ones no relativity.", "search": "The learned potential OrbMol-v2 searched each molecule's shapes, conformers and spins. It sought the path from random guesses with the bonds half made, and by drawing the free molecules together, and followed each saddle down on both sides. Isomers of one complex are taken to interconvert freely.", "structures": "The lowest few forms of each molecule and the lowest path's saddles were relaxed in ωB97X-D3(BJ), in def2-TZVP with def2-SVP on C and H. So were that path's intermediates, and the reactants' complex and the deepest one where the potential binds them by over 34 kJ/mol, in one whole spin. That functional also gave the harmonic vibrations (by finite differences), the dipoles, the Mayer bond orders and the Hirshfeld charges, whose free atoms are spherical, spin-restricted Hartree–Fock ones. A structure that is marked as repeated is ωB97X-V's instead, as are its vibrations.", "energies": "Single points on those structures in def2-TZVPD, with no counterpoise correction. ωB97M-V is the main method, and each molecule has the spin that is lowest in it. Open shells are unrestricted, and so is a singlet saddle, pair's complex or molecule with a partly filled d shell, where ωB97X-D3(BJ) finds that lower. Those states were tested for stability only in that functional, from which the others start. The d⁰ molecules of Cr, Ru and Os were tested too, unless a doubt says otherwise, but are taken as open shells only where all four functionals prefer that by 8 kJ/mol or more, since exact exchange favours it. Other singlet molecules are restricted and untested. r²SCAN has no exact exchange, and usually puts barriers too low. Spin–orbit coupling is left out, but for the levels of free O, OH and halogen atoms, which are from separate first-order PBE0 runs in our DFT code.", "CCSD(T)": "On restricted Hartree–Fock orbitals with a frozen core, in def2-TZVPP, plus MP2's change on going to def2-QZVPP. It isn't extrapolated to a complete basis. Transition metals' outer s and p shells, and the d shells of Ga to Br and In to I, are correlated in these valence bases with no counterpoise correction, which overbinds their saddles and complexes (by up to 26 kJ/mol, or 39%, in a few tests in MP2).", "thermal_terms": "Ideal gases at 1 bar, of rigid rotors with unscaled harmonic vibrations, each in one conformer. The entropy of modes under about 100 cm⁻¹ is damped by Grimme's formula. All the methods share these terms.", "rates": "Transition-state theory from the free reactants over each saddle, with Eckart's tunnelling. That is in series with their meeting, as hard spheres 5 Å across, and with the products' parting, by detailed balance with such a meeting (or for a single product, with its falling apart at kT/h). They're forward rates, in the limit of high pressure, with any complex in a steady state. An error of 10 kJ/mol changes one eightfold at 300 °C. The shared entropies' error can be tenfold too, and isn't in the spread."}, "known_errors": ["Against measurements on small molecules, ωB97M-V missed three of our five marks. Its reaction enthalpies are off by 7 kJ/mol on average (8%) in 27 cases with no transition metal, which passed, and by 20 (24%) in 14 with one, which missed. Its 16 rates of abstraction are off threefold on average, which passed. Its 12 other rates are off twentyfold, and their changes between like cases by 106%, which missed. The worst are its only two of transition metals: Ti(NMe2)4 with NH3 is ten million times too slow, for no known reason, and Fe(CO)4 with H2, which changes spin, 20,000 times too fast. Its 20 activation energies are off by 7 kJ/mol (42%), which missed. In that order CCSD(T), which lacks that Ti case, is off by 6%, 16%, elevenfold, eightfold and 21%. Four more cases have no calculated rate. Nearly all the rates are of silanes and germanes, and none is of Mo, W, Ru, Rh or Ir, nor of an exchange between centres, a silylation, an addition to an oxo or a transfer of O.", "In 47 random cases with a rate, most of them small, a separate search from other random starts gave one over ten times higher in 1 (2%), by 300,000 times, and over ten times lower in 2.", "DFT refines only the potential's lowest saddle for a stage, unless that fails. "], "molecules": {"MoCp(CO)2(NO)": {"spin": "singlet", "reacting_bonds": ["Mo–C 2.34 Å, order 0.40; summed over that group's 5 donor atoms, 1.78"], "charges_e": ["Mo +0.36"], "dipole_D": 3.64, "symmetry_number": 1}, "AlH3": {"spin": "singlet", "reacting_bonds": ["Al–H 1.59 Å, order 0.95"], "charges_e": ["Al +0.49"], "dipole_D": 0.0, "symmetry_number": 6}, "MoH(CO)2(NO)": {"spin": "singlet", "reacting_bonds": ["Mo–H 1.79 Å, order 0.90"], "charges_e": ["Mo +0.47"], "dipole_D": 3.24, "symmetry_number": 1}, "AlH2Cp": {"spin": "singlet", "reacting_bonds": ["Al–C 2.23 Å, order 0.35; summed over that group's 5 donor atoms, 1.88"], "charges_e": ["Al +0.40"], "dipole_D": 1.88, "symmetry_number": 1}}, "reaction_enthalpy_at_298_K_kJ_mol": {"ωB97M-V": 225.3, "PW6B95-D3(BJ)": 221.4, "PBE0-D3(BJ)": 221.1, "r²SCAN-D4": 219.5, "CCSD(T)": 256.0, "range": "36.5 kJ/mol, 16% of their mean size", "signs": "agree"}, "of_which_zero_point_kJ_mol": -2.2, "ωB97M-V_reaction_free_energy_at_1_bar_kJ_mol": {"100 °C": 207.0, "200 °C": 201.4, "300 °C": 195.7, "400 °C": 189.9}, "paths": [{"whole_spin": "singlet", "tries": 64, "path": "The lowest found. A lower one may exist.", "stages": [{"imaginary_mode_cm-1": "211i", "enthalpy_over_the_free_reactants_at_298_K_kJ_mol": {"ωB97M-V": 30.0, "PW6B95-D3(BJ)": 21.4, "PBE0-D3(BJ)": 21.7, "r²SCAN-D4": 21.0, "range": "9.0 kJ/mol, 38% of their mean size", "signs": "agree"}, "of_which_zero_point_kJ_mol": 5.4, "entropy_at_298_K_J_mol_K": -158.7, "parting": ["Mo–C 2.40 Å, order 0.30; summed over that group's 5 donor atoms, 1.37", "Al–H 1.60 Å, order 0.72"], "forming": ["Mo–H 2.37 Å, order 0.17", "Al–C 2.26 Å, order 0.36; summed over that group's 5 donor atoms, 0.40"], "other_bonds_between_the_two": ["Mo–Al 3.15 Å, order 0.13"], "charge_on_the_first_reactants_atoms_e": 0.21, "structure_Å": "Mo 0.00 0.00 0.00; C -2.38 1.04 -0.28; H -3.06 1.75 -0.75; C -1.84 1.26 1.05; H -1.66 2.24 1.50; C -1.72 0.02 1.68; H -1.35 -0.15 2.69; C -2.08 -1.01 0.75; H -2.08 -2.08 0.94; C -2.51 -0.38 -0.44; H -2.90 -0.88 -1.33; C 1.43 1.39 -0.16; O 2.25 2.18 -0.21; C 0.97 -1.10 -1.38; O 1.52 -1.76 -2.13; N 0.95 -0.80 1.24; O 1.55 -1.33 2.09; Al -1.38 1.85 -2.14; H -1.04 3.34 -1.70; H -2.54 1.53 -3.17; H -0.15 0.83 -2.22"}, {"repeated": "So it was repeated in ωB97X-V, which gave any structure and vibrations here.", "no_saddle_in_DFT": "On the potential the free products can fall together into an intermediate with both the old and the new bonds with no barrier. ωB97X-V single points at 18 places on that approach, from -5 to -270 kJ/mol over those molecules in their lowest spins (with the zero of the first run), rise by 16 kJ/mol, so there may be a barrier of up to about that, but a search from their top found no saddle of this reaction."}], "lowest_complexes_found": [{"what": "the reactants' complex", "enthalpy_over_the_free_reactants_at_298_K_kJ_mol": {"ωB97M-V": -68.2, "PW6B95-D3(BJ)": -58.6, "PBE0-D3(BJ)": -56.5, "r²SCAN-D4": -56.6, "range": "11.7 kJ/mol, 20% of their mean size", "signs": "agree"}, "entropy_at_298_K_J_mol_K": -147.2, "parting": ["Mo–C 2.33 Å, order 0.43; summed over that group's 5 donor atoms, 1.92", "Al–H 1.61 Å, order 0.94"], "forming": ["Mo–H 3.88 Å, order 0.02", "Al–C 3.99 Å, order 0.00"], "other_bonds_between_the_two": ["O–Al 2.01 Å, order 0.43"], "charge_on_the_first_reactants_atoms_e": 0.29}, {"what": "an intermediate with both the old and the new bonds", "enthalpy_over_the_free_reactants_at_298_K_kJ_mol": {"ωB97M-V": -30.1, "PW6B95-D3(BJ)": -37.3, "PBE0-D3(BJ)": -43.5, "r²SCAN-D4": -44.6, "range": "14.5 kJ/mol, 37% of their mean size", "signs": "agree"}, "entropy_at_298_K_J_mol_K": -162.9, "parting": ["Mo–C 2.59 Å, order 0.29; summed over that group's 5 donor atoms, 0.58", "Al–H 1.72 Å, order 0.55"], "forming": ["Mo–H 1.90 Å, order 0.38", "Al–C 2.02 Å, order 0.73; summed over that group's 5 donor atoms, 1.04"], "other_bonds_between_the_two": ["Mo–Al 2.62 Å, order 0.47", "Mo–H 1.94 Å, order 0.37"], "charge_on_the_first_reactants_atoms_e": 0.01}]}], "rates": {"°C": [100, 200, 300, 400], "log10_rate_constant_cm3_per_molecule_and_s": {"ωB97M-V": [-38.5, -31.7, -27.3, -24.2], "PW6B95-D3(BJ)": [-38.0, -31.3, -26.9, -23.9], "PBE0-D3(BJ)": [-37.9, -31.3, -26.9, -23.8], "r²SCAN-D4": [-37.7, -31.1, -26.8, -23.7], "range": [0.8, 0.6, 0.5, 0.5]}, "ωB97M-V_log10_chance_per_collision": [-29.2, -22.4, -18.0, -14.9], "ωB97M-V_limited_at_300_°C_by": "the products' parting, so this is only a ceiling, and the need to line up can make the real rate far lower", "ωB97M-V_tunnelling_factor_at_the_highest_saddle": [1.0, 1.0, 1.0, 1.0]}, "doubts": ["Some of these results are doubtful; see the notes after them."], "notes_on_the_results": {"doubts": ["A stage of the singlet path has no saddle in DFT, and its rate takes that stage to be no bottleneck."]}, "run_times": ["search over shapes, conformers and spins, with the learned potential OrbMol-v2, 4 runs (4 to 17 atoms): 13 to 121 s each on 4 vCPUs (AMD EPYC, Intel Xeon).", "ωB97X-D3(BJ) relaxations and vibrations, and single points in four functionals, in PySCF (17 atoms): 5,195 s on 8 vCPUs (AMD EPYC).", "ωB97X-D3(BJ) relaxations and vibrations, and single points in four functionals, in PySCF, 2 runs (4 to 13 atoms): 15 to 369 s each on 4 vCPUs (AMD EPYC, Intel Xeon).", "ωB97X-D3(BJ) relaxations and vibrations, and single points in four functionals, in PySCF (8 atoms): 2,791 s on 16 vCPUs (AMD EPYC).", "search for a reaction's path, with the learned potential OrbMol-v2 (21 atoms): 848 s on 16 vCPUs (AMD EPYC).", "ωB97X-D3(BJ) saddle search and vibrations, and single points in four functionals, in PySCF (21 atoms): 2,480 s on 16 vCPUs (AMD EPYC).", "ωB97X-D3(BJ) single points along a path, and a saddle search from its top, in PySCF (21 atoms): 3,576 s on 16 vCPUs (AMD EPYC).", "ωB97X-V single points along a path, and a saddle search from its top, in PySCF (21 atoms): 8,117 s on 32 vCPUs (AMD EPYC).", "ωB97X-D3(BJ) relaxation of a complex, its vibrations, and single points in four functionals, in PySCF, 2 runs (21 atoms): 3,161 to 3,520 s each on 16 vCPUs (AMD EPYC).", "CCSD(T) in a triple-zeta basis, and MP2 in that and a quadruple-zeta one, in PySCF (17 atoms): 10,282 s on 32 vCPUs (AMD EPYC).", "CCSD(T) in a triple-zeta basis, and MP2 in that and a quadruple-zeta one, in PySCF (4 atoms): 7 s on 4 vCPUs (AMD EPYC).", "CCSD(T) in a triple-zeta basis, and MP2 in that and a quadruple-zeta one, in PySCF (8 atoms): 767 s on 16 vCPUs (AMD EPYC).", "CCSD(T) in a triple-zeta basis, and MP2 in that and a quadruple-zeta one, in PySCF (13 atoms): 626 s on 8 vCPUs (AMD EPYC)."]}